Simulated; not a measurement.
{"formula": "Ba4CdRu3O12", "space_group": "C2/m", "property": "magnetic ground state among collinear orders", "method": {"name": "r²SCAN", "program": "dft", "known_error": "On insulators without a U in our tests, it told rightly whether a magnet has a net moment or is an antiferromagnet in 124 of 135, missed measured ordered moments by 0.4 μB on average, and gave an order to 9 of 22 that really have none. Its competing phases and elements may have used any of our builds. Put on one zero, their energies agreed within 0.13 meV per atom in nine of ten, but about one magnetic run in fifty ended in another state."}, "notes": ["The moments are spins alone, and a site's is that within a sphere whose radius is about 0.4 of its atom's shortest bond. That holds only a third to three quarters of a 4d or 5d ion's spin.", "A label such as Ru1 counts that element's sites, in the structure's order."], "caution": "Some of these results are doubtful; see the notes after them.", "values": {"magnetic_order": "ferrimagnetic", "kind_of_order_is_decided_in_this_method": false, "net_moment_μB_per_formula_unit": 2.0, "magnetisation_T": 0.08, "site_moments_μB": {"Ru1": 1.2, "Ru2": [1.34, -1.34], "O1": [0.17, -0.2], "O2": [0.12, 0.06], "O3": [0.17, -0.17], "O4": [0.11, 0.04]}, "list_of_orders_from_another_structure_or_filling": [{"order": "spins opposed in all of the Ru1–Ru2 pairs at 2.54 Å, none of the Ru2–Ru2 pairs at 5.71 Å and none at 5.74 Å", "energy_meV_per_magnetic_atom": -64}, {"order": "spins opposed in half of the Ru1–Ru2 pairs at 2.54 Å, all of the Ru2–Ru2 pairs at 5.71 Å and half at 5.74 Å", "energy_meV_per_magnetic_atom": -45}, {"order": "the ground state's order (spins opposed in half of the Ru1–Ru2 pairs at 2.54 Å, all of the Ru2–Ru2 pairs at 5.71 Å and all at 5.74 Å)", "energy_meV_per_magnetic_atom": -45}, {"order": "parallel spins (0.3 to 1.3 μB on Ru)", "energy_meV_per_magnetic_atom": 0}]}, "structure": {"cell": {"a": 10.226, "b": 5.876, "c": 10.41, "beta": 111.33}, "sites": [["Ba", "4i", 0.1295, 0, 0.3852], ["Ba", "4i", 0.2809, 0, 0.86], ["Cd", "2a", 0, 0, 0], ["Ru", "2d", 0, 0.5, 0.5], ["Ru", "4i", 0.4236, 0, 0.236], ["O", "4i", 0.2359, 0, 0.1111], ["O", "4i", 0.3782, 0, 0.6103], ["O", "8j", 0.0183, 0.2624, 0.8534], ["O", "8j", 0.1169, 0.2695, 0.6324]], "relaxed_in": "r²SCAN", "starting_structure": "a guess, made by putting other elements into another crystal's structure, and relaxing or resizing it with learned potentials"}, "ground_state": {"method": "r²SCAN", "program": "dft", "energy_above_hull_meV_per_atom": 10}, "notes_on_the_results": {"notes": ["By their coarse meshes of k-points, the list's energies can be several meV off.", "The runs in the list of orders had another structure, spin state or filling of the orbitals than the ground state, so their energies don't measure the coupling of its spins.", "The magnetic order is undecided, since most of the net moment is that of Ru spins, alone or in chains or layers, on which the other spins' couplings largely cancel, and no order was obtained that differs only in that these alternate. The values are for the one that ends lowest. Spins are opposed in half of the Ru1–Ru2 pairs at 2.57 Å.", "This is the lowest state found from 16 collinear starts. The list's distances and energies, per Ru, are from rougher runs with fewer k-points, on the structure to which parallel spins first relaxed. With the two compared states relaxed and with the full k-points, this state lies 49 meV per Ru below parallel spins. The order that is lowest in the list ends 4.2 meV per Ru above this one. The list leaves out further states, from −44 up.", "Parallel spins gain 25 meV per Ru when they are relaxed from the opposed order's symmetrised structure and larger moments. That shifts atoms by up to 0.09 Å, and the gain includes any tilts or other moves that come with it. The comparison of the orders is with that state.", "In its magnetic order, a distortion shifts atoms by up to 0.03 Å, which is averaged out in the structure that is given.", "Without a U, the gap in r²SCAN of a compound with moments on an open d shell can be several times too narrow.", "The ground state leaves out spin–orbit coupling, which is strong on Ru, and can change or remove the moments, and with them the order and any gap."]}}